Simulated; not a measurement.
{"property": "binding of a point defect to a dislocation", "host": "Ir", "host_structure": "fcc", "dislocation": "1/2⟨110⟩ edge dislocation", "burgers_vector": "1/2⟨110⟩, 2.71 Å long", "line": "⟨112⟩", "glide_plane": "{111}", "defect": "Ta in place of Ir", "series": ["Substitutes for Ir, and its vacancy, at the 1/2⟨110⟩ edge dislocation in Ir, by defect", "Ta in place of Ir at the dislocations of Ir, by dislocation", "Substitutional Ta at the 1/2⟨110⟩ edge dislocation in fcc elements, by host"], "definition": "The defect's energy in the perfect crystal less that at its best place found at the core, each over the same cell without it, so that a positive value means attraction. The defect is defined by the atoms added and removed, and may take any shape.", "cell": "A periodic cell of 744 atoms, 9.4 Å long along the line, has two straight dislocations of opposite sign. Each lies 24 Å from the nearest other, and the cell was strained to cancel its mean normal stresses across the line, which leaves shear stresses of up to 1.7 GPa. Like dislocations repeat every 42 Å on a glide plane, which makes a split or spread core narrower than a lone one. One dislocation takes the defect.", "method": "Plane-wave PAW DFT in our DFT code, at 0 K, with no vibrations or spin–orbit coupling. Every run has a cutoff of 330 eV (the middle of its fade, and below the program's default for many elements), with our DFT code's larger frozen core for Ir, and Gaussian smearing of 0.25 eV. PBEsol relaxed the structures, at its own lattice. The values in r²SCAN and RPBE are single points on those, scaled to each one's own volume. Each supercell's energy follows our DFT code's search for lower electronic states, magnetic ones included. The reference is a perfect supercell of 288 atoms with the same length along the line. Forces are under 0.02 eV/Å, with the atoms over 11 Å across the line from the defect held, on a 1×1×2 k-mesh that is shifted by a quarter step. Half-shifted meshes of 2×2×7 and 3×3×7 in the two cells, run from the same moments with no new search, change PBEsol's binding by -0.02 eV, which is added to each method's value. They also decide between places within 0.08 eV.", "search": "At the core the learned potential PET-MAD made 47 relaxations, from unlike sites and from random leaps. DFT relaxed 6 structures: the lowest of those and some sites picked for their strain or bonding. The perfect crystal was searched likewise, with 1 in DFT.", "known_errors": "This kind of calculation narrowly missed its check against measurements. r²SCAN gave 9 of 13 bindings within a factor of 1.5 (median error 18%), while H in Al, N in Fe, O in Ta and Ag in Al were 36 to 70% too weak. Differences between like cases had 13 of 16 signs right, but a median error of 53%, where 50% was allowed. That covers only the hosts Al, Fe, Ni, Cu, Ag, Ta and W. In a test with embedded-atom potentials, this cell bound a vacancy 16% more strongly in Al and 26% more strongly in Cu than a cell over twice as wide. In 5 DFT repeats, a line at least half as long again changed the binding by 0.015 eV (3%) on average. In 11 random cases, a search twice as wide and from another seed changed none by over 0.03 eV (3%). On nine bindings in Al, Cu, Mo and W, eight of them in smaller cells, r²SCAN in VASP differed by 0.012 eV (2%) on average, and by at most 0.035 eV (9%). On 27 in Al, Nb and Ta it differed by 0.029 eV (4%) on average, and most for Fe, whose moments differed too: by 0.12 eV (14%) in Ta, and by 0.23 eV in Nb, where our DFT code found no binding. In 58 tests of r²SCAN, PBEsol and RPBE on small cells, these settings gave forces within 0.5% of those at 600 eV with the default cores.", "binding_energy_eV": {"PBEsol": 0.64, "r²SCAN": 0.69, "RPBE": 0.6}, "agreement": "All find attraction. They span 0.09 eV, or 14% of their mean size.", "by_place": {"about": "PBEsol's binding at each unlike place that it relaxed, on the relaxations' mesh, plus the finer meshes' change of the best place's binding. So the other rows can be 0.1 eV off.", "columns": ["x from the core's middle (Å)", "y", "the clean site's volume (% over the crystal's)", "nearest atoms", "binding (eV)"], "rows": [[1.2, 1.3, 6.6, "12 Ir at 2.59–2.97 Å", 0.64], [2.7, 1.3, 8.0, "12 Ir at 2.61–3.01 Å", 0.59], [-3.1, 1.3, 8.3, "12 Ir at 2.62–3.01 Å", 0.58], [18.2, -0.3, 0.0, "12 Ir at 2.70–2.72 Å", 0.01, "between the dislocations"], [3.7, -3.2, -3.4, "12 Ir at 2.61–2.74 Å", -0.14], [-4.1, -0.8, -2.1, "12 Ir at 2.57–3.18 Å", -0.28]]}, "structures_in_PBEsol": {"about": "Of the main states. Atoms are given in Å from the guest, with z along the line, and at the core y normal to {111}. The crystal's nearest neighbours are 2.71 Å apart. A Löwdin charge depends on its basis, and suits only a comparison of the two places.", "clean_core": {"atoms_unlike_the_crystal's_by_common_neighbour_analysis_in_4.69_ang_of_line": {"hcp": 8, "other": 9}}, "at_the_core": {"ang_from_the_core's_middle": 1.8, "side": "away from the extra half-plane (stretched)", "clean_site's_Voronoi_volume_percent_over_the_crystal's": 6.6, "nearest_atoms": "12 Ir at 2.59–2.97 Å", "ang_off_its_site": 0.03, "host_atoms_that_moved_over_0.3_bonds": 0, "Lowdin_charge_e": 0.15, "moment_added_to_the_cell_muB": 0.0, "atoms": ["Ta 0.00 0.00 0.00", "Ir -0.16 -2.21 -1.35", "Ir -1.42 2.17 0.61", "Ir 1.45 2.17 0.59", "Ir 1.39 0.04 2.36", "Ir 1.13 -2.25 1.09", "Ir 0.00 2.14 -1.75", "Ir -1.46 0.04 2.37", "Ir -1.51 0.02 -2.34", "Ir -1.45 -2.18 1.03", "Ir 1.49 0.02 -2.40", "Ir -2.91 0.03 0.00", "Ir 2.97 0.07 -0.11", "Ir 2.40 -2.25 -1.23", "Ir -0.02 2.18 2.98", "Ir -2.73 -2.24 -1.30", "Ir -2.91 2.18 -1.72", "Ir -0.16 -2.23 3.39"]}, "in_the_perfect_crystal": {"nearest_atoms": "12 Ir at 2.71 Å", "ang_off_its_site": 0.0, "host_atoms_that_moved_over_0.3_bonds": 0, "Lowdin_charge_e": 0.08, "moment_added_to_the_cell_muB": 0.0, "atoms": ["Ta 0.00 0.00 0.00", "Ir -1.35 0.00 -2.34", "Ir 1.35 0.00 2.34", "Ir -1.36 0.00 2.34", "Ir 1.36 0.00 -2.34", "Ir 2.71 0.00 0.00", "Ir 0.00 -2.21 1.57", "Ir 0.00 2.21 -1.57", "Ir 1.36 -2.21 -0.78", "Ir -2.71 0.00 0.00", "Ir -1.36 2.21 0.78", "Ir -1.36 -2.21 -0.78", "Ir 1.36 2.21 0.78", "Ir -2.71 2.21 -1.56", "Ir 2.71 -2.21 1.56", "Ir 2.71 2.21 -1.56", "Ir -2.71 -2.21 1.56", "Ir 0.00 2.21 3.13", "Ir 0.00 -2.21 -3.13"]}}, "run_times": ["PBEsol relaxation of the host alone in the dipole's cell, with a search for lower electronic states, in our DFT code (744 atoms): 332 s on one H200.", "a search of a defect's sites and shapes, with the learned potential PET-MAD, 2 runs (288 to 744 atoms): 120 to 357 s each on 16 vCPUs (AMD EPYC).", "PBEsol relaxation of the defect in the dipole's cell, with a search for lower electronic states, in our DFT code, 4 runs (744 atoms): 303 to 344 s each on one H100.", "PBEsol relaxation of the defect in the dipole's cell, with a search for lower electronic states, in our DFT code, 2 runs (744 atoms): 331 to 344 s each on one H200.", "PBEsol single point of the host alone in the dipole's cell, on a finer mesh, in our DFT code (744 atoms): 432 s on one H100.", "PBEsol single point of the defect in the dipole's cell, on a finer mesh, in our DFT code, 2 runs (744 atoms): 357 to 409 s each on one H100.", "PBEsol single point of the defect in the dipole's cell, on a finer mesh, in our DFT code (744 atoms): 259 s on one H200.", "r²SCAN single point of the defect in the dipole's cell, with a search for lower electronic states, in our DFT code (744 atoms): 446 s on one H100.", "r²SCAN single point of the host alone in the dipole's cell, with a search for lower electronic states, in our DFT code (744 atoms): 437 s on one H100.", "RPBE single point of the defect in the dipole's cell, with a search for lower electronic states, in our DFT code (744 atoms): 297 s on one H100.", "RPBE single point of the host alone in the dipole's cell, with a search for lower electronic states, in our DFT code (744 atoms): 259 s on one H100.", "PBEsol relaxation of the host alone in the perfect supercell, with a search for lower electronic states, in our DFT code (288 atoms): 1,248 s on 16 vCPUs (AMD EPYC).", "PBEsol relaxation of the defect in the perfect supercell, with a search for lower electronic states, in our DFT code (288 atoms): 1,642 s on 16 vCPUs (AMD EPYC).", "PBEsol single point of the host alone in the perfect supercell, on a finer mesh, in our DFT code (288 atoms): 49 s on one H200.", "PBEsol single point of the defect in the perfect supercell, on a finer mesh, in our DFT code (288 atoms): 51 s on one H100.", "r²SCAN single point of the defect in the perfect supercell, with a search for lower electronic states, in our DFT code (288 atoms): 1,890 s on 16 vCPUs (AMD EPYC).", "r²SCAN single point of the host alone in the perfect supercell, with a search for lower electronic states, in our DFT code (288 atoms): 2,017 s on 16 vCPUs (AMD EPYC).", "RPBE single point of the defect in the perfect supercell, with a search for lower electronic states, in our DFT code (288 atoms): 1,647 s on 16 vCPUs (AMD EPYC).", "RPBE single point of the host alone in the perfect supercell, with a search for lower electronic states, in our DFT code (288 atoms): 1,355 s on 16 vCPUs (AMD EPYC)."]}